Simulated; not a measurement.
{"material": "R-3m Sr₃V₂O₈(01-12) on P4₂/nmc ZrO₂(001)", "family": "junctions of semiconductors and insulators", "design": {"substrate": "ZrO2 P4_2/nmc", "film": "Sr3V2O8", "fit": 1}, "method": "One abrupt interface between two stoichiometric slabs in vacuum, at 0 K, with the film strained to the substrate. Indices are on the axes of each space group's standard setting. Each crystal was relaxed beforehand in r²SCAN+rVV10 in VASP. The learned potential PET-MAD ranked its faces and endings, and with D3 chose the arrangement, and but for magnetic metals and some other magnets set the film's thinning and inner displacements and each slab's far face, which DFT holds as they are. r²SCAN+rVV10 in our DFT code (PAW, 480 eV, dipole correction) relaxed up to 6 Å on each side of the interface, and the same atoms of each slab alone, for up to three pairs of endings. The values are those of the pair with the highest work of separation less the cost of its two cuts, which is the potential's less what the bare slabs gain in DFT. Band edges are those of the unstrained bulk crystals in HSE06, plus any spin–orbit shift from r²SCAN in VASP, lined up by the atoms' potentials in each slab's middle, and followed to the interface along any field there.", "check_against_measurements": {"summary": "The valence offsets were compared with published measurements on 103 pairs, whatever face was measured, and the conduction offsets on 40, many of them derived from measured gaps. They were 0.91 and 0.93 eV off (root mean square). Half of the valence offsets were within 0.38 eV, but 19 missed by over 1 eV, and the worst by 3.9 eV. Sorted afterwards, those with a face that is said to be made neutral by a partly filled plane, or with a warning of a field, did no better than predicting no change, and those with a gap of over 6 eV were about 1.2 eV off. The work and the dipole are unchecked. About a fifth of the library was added after this comparison: most of its magnets, ordered alloys and semimetals, every crystal of over 24 atoms, and those with Pr, Nd or a noble gas.", "properties": {"valence offset": {"bar": "missed, with a mean error in a change of 0.92 eV, against a bar of 0.35 and 1.76 for predicting no change", "least_change_taken_as_resolved": "0.95 eV"}, "conduction offset": {"bar": "missed, with a mean error in a change of 0.70 eV, against a bar of 0.35 and 1.42 for predicting no change", "least_change_taken_as_resolved": "0.95 eV"}}}, "known_limit": "Our DFT code often warns that a k-mesh, which is shifted off Γ, lacks the crystal's symmetry. For 107 bulk crystals with that warning, the HSE06 gaps were within 0.1 eV of VASP's. Its effect on the slabs is untested.", "warnings": ["Nothing tests how far the two crystals would react in time, or whether this interface could be grown. Other faces, endings or oxygen contents can give very different values."], "caution": "Some of these results are doubtful; see the notes after them.", "substrate": {"formula": "ZrO2", "space_group": "P4_2/nmc", "lattice_lengths_A": [3.596, 3.596, 5.201], "face": "(001)", "cells_in_the_ending": 1, "outer_planes_before_relaxing": "O, Zr at 1.0 Å, O at 2.1 Å, O at 2.6 Å", "on_the_relaxed_bare_face": "each element's outermost atom lies at a depth of 0.0 Å for O and 0.9 Å for Zr", "hse06_gap_eV": 5.69, "r2scan_rvv10_gap_without_spin_orbit_coupling_eV": 4.58, "spin_orbit_coupling_included": true, "bare_ionisation_energy_eV": 8.9, "bare_electron_affinity_eV": 3.21}, "film": {"formula": "Sr3V2O8", "space_group": "R-3m", "lattice_lengths_A": [5.579, 5.579, 20.135], "face": "(01-12)", "cells_in_the_ending": 1, "outer_planes_before_relaxing": "SrO, O at 0.5 Å, V at 1.2 Å, SrO₂ at 1.9 Å", "on_the_relaxed_bare_face": "each element's outermost atom lies at a depth of 0.0 Å for O, 0.5 Å for Sr and 1.1 Å for V", "note": "The lattice lengths are the unstrained crystal's, and the bare levels the strained film's.", "hse06_gap_eV": 5.23, "r2scan_rvv10_gap_without_spin_orbit_coupling_eV": 4.06, "spin_orbit_coupling_included": true, "bare_ionisation_energy_eV": 7.09, "bare_electron_affinity_eV": 1.86}, "fit": "2 cells of Sr₃V₂O₈(01-12) on 6 of ZrO₂(001), with [01-1-1] along [100], in 77.6 Å² and 256 atoms; the film is strained by −3.3% and −3.4% in the plane and +3.6% along its normal", "values": {"valence_offset_eV": 0.06, "conduction_offset_eV": -0.4, "work_of_separation_J_per_m2": 1.04, "shortest_distance_across_A": 2.15, "interface_dipole_eV": -1.75, "alignment": "between types I and II, as the two valence edges are nearly level"}, "standard_errors": {}, "definitions": {"valence_offset_eV": "The film's valence edge less the substrate's.", "conduction_offset_eV": "The film's conduction edge less the substrate's.", "work_of_separation_J_per_m2": "The energy to part the interface into two relaxed slabs, with the film still strained.", "shortest_distance_across_A": "The shortest distance between an atom of the substrate and one of the film.", "interface_dipole_eV": "How far joining raises the film's levels against the substrate's, from where a common vacuum level puts them."}, "search": ["the learned potential PET-MAD, with D3's dispersion, relaxed 32 placings, and has a work of separation of 1.06 J/m² for this one", "ZrO₂ ends, before relaxing and in one cell of its face, in O, Zr at 1.0 Å, O at 2.1 Å, O at 2.6 Å", "Sr₃V₂O₈ ends, before relaxing and in one cell of its face, in SrO, O at 0.5 Å, V at 1.2 Å, SrO₂ at 1.9 Å"], "other_endings": [], "bonding": "shortest distance across 2.15 Å (O–Zr, the film's atom first); contacts within 1.17 times their covalent radii and 0.7 Å of both atoms' shortest: O–Zr 5.2 per nm² at 2.15–2.31 Å, V–O 1.3 per nm² at 2.16 Å, Sr–O 5.2 per nm² at 2.38–2.65 Å", "structure": {"cell_A": [[7.192, 0.0, 0.0], [0.0, 10.788, 0.0], [0.0, 0.0, 56.0]], "symbols": "O Zr O O Zr O O Zr O O Zr O O Zr O O Zr O O Zr O O Zr O O Zr O O Zr O O Zr O O Zr O O Zr O O Zr O O Zr O O Zr O O Zr O O Zr O O Zr O O Zr O O Zr O O Zr O O Zr O O Zr O O Zr O O Zr O O Zr O O Zr O O Zr O O Zr O O Zr O O Zr O O Zr O O Zr O O Zr O O Zr O O Zr O O Zr O O Zr O O Zr O O Zr O O Zr O O Sr O V O O Sr O O V O Sr O O Sr O V O O Sr O O V O Sr O O Sr O V O O Sr O O V O Sr O O Sr O V O O Sr O O V O Sr O O Sr O V O O Sr O O V O Sr O O Sr O V O O Sr O O V O Sr O O Sr O V O O Sr O O V O Sr O O Sr O V O O Sr O O V O Sr O O Sr O V O O Sr O O V O Sr O O Sr O V O O Sr O O V O Sr O", "substrate_atoms": 126, "positions_from_the_learned_potential_A": [[1.78, 0.01, 7.4], [1.78, 1.8, 8.35], [7.18, 1.81, 9.28], [1.78, 0.01, 10.02], [7.17, 0.0, 10.99], [7.19, 1.8, 11.99], [1.8, 0.0, 12.6], [1.8, 1.8, 13.61], [0.0, 1.8, 14.65], [1.8, 0.0, 15.17], [0.0, 0.0, 16.21], [0.0, 1.8, 17.25], [1.8, 0.0, 17.77], [1.8, 1.8, 18.81], [7.19, 1.82, 19.86], [1.79, 0.04, 20.38], [0.02, 0.01, 21.44], [7.19, 1.78, 22.48], [1.97, 0.18, 23.02], [1.62, 1.78, 24.35], [6.98, 1.73, 25.17], [1.78, 3.6, 7.4], [1.78, 5.4, 8.35], [7.18, 5.4, 9.28], [1.78, 3.6, 10.02], [7.17, 3.6, 10.99], [7.19, 5.4, 11.99], [1.8, 3.6, 12.6], [1.8, 5.39, 13.61], [0.0, 5.39, 14.65], [1.8, 3.6, 15.17], [0.0, 3.6, 16.21], [0.0, 5.39, 17.25], [1.8, 3.6, 17.77], [1.8, 5.39, 18.81], [0.0, 5.51, 19.81], [1.78, 3.62, 20.34], [0.03, 3.55, 21.44], [0.28, 5.4, 22.37], [1.95, 3.4, 22.93], [1.9, 5.24, 23.91], [0.09, 5.68, 24.96], [1.78, 7.2, 7.4], [1.78, 9.0, 8.35], [7.18, 9.0, 9.28], [1.78, 7.2, 10.02], [7.17, 7.19, 10.99], [7.19, 8.99, 11.99], [1.8, 7.19, 12.6], [1.8, 8.99, 13.61], [0.0, 8.99, 14.65], [1.8, 7.19, 15.17], [0.0, 7.19, 16.21], [0.0, 8.99, 17.25], [1.8, 7.19, 17.77], [1.8, 8.99, 18.81], [0.01, 8.96, 19.84], [1.84, 7.22, 20.46], [7.18, 7.2, 21.38], [0.23, 8.99, 22.42], [2.1, 7.21, 23.3], [2.01, 9.17, 24.03], [0.22, 8.66, 25.02], [5.38, 0.01, 7.4], [5.38, 1.8, 8.35], [3.58, 1.81, 9.28], [5.38, 0.01, 10.02], [3.58, 0.0, 10.99], [3.59, 1.8, 11.99], [5.39, 0.0, 12.6], [5.39, 1.8, 13.61], [3.6, 1.8, 14.65], [5.39, 0.0, 15.17], [3.6, 0.0, 16.21], [3.6, 1.8, 17.25], [5.39, 0.0, 17.77], [5.39, 1.8, 18.81], [3.59, 1.83, 19.79], [5.43, 10.78, 20.41], [3.59, 0.01, 21.38], [4.05, 1.8, 22.24], [5.58, 10.68, 23.17], [5.39, 1.78, 23.94], [3.66, 1.93, 24.94], [5.38, 3.6, 7.4], [5.38, 5.4, 8.35], [3.58, 5.4, 9.28], [5.38, 3.6, 10.02], [3.58, 3.6, 10.99], [3.59, 5.4, 11.99], [5.39, 3.6, 12.6], [5.39, 5.39, 13.61], [3.6, 5.39, 14.65], [5.39, 3.6, 15.17], [3.6, 3.6, 16.21], [3.6, 5.39, 17.25], [5.39, 3.6, 17.77], [5.39, 5.39, 18.81], [3.59, 5.38, 19.84], [5.44, 3.66, 20.43], [3.57, 3.58, 21.36], [3.67, 5.34, 22.45], [5.64, 3.68, 23.2], [5.49, 5.43, 24.09], [3.74, 5.5, 25.11], [5.38, 7.2, 7.4], [5.38, 9.0, 8.35], [3.58, 9.0, 9.28], [5.38, 7.2, 10.02], [3.58, 7.19, 10.99], [3.59, 8.99, 11.99], [5.39, 7.19, 12.6], [5.39, 8.99, 13.61], [3.6, 8.99, 14.65], [5.39, 7.19, 15.17], [3.6, 7.19, 16.21], [3.6, 8.99, 17.25], [5.39, 7.19, 17.77], [5.39, 8.99, 18.81], [3.6, 9.06, 19.82], [5.36, 7.23, 20.43], [3.57, 7.2, 21.52], [3.61, 9.05, 22.41], [5.52, 7.18, 23.04], [5.69, 8.93, 24.09], [3.89, 8.8, 25.03], [2.45, 5.57, 48.6], [1.75, 7.88, 48.07], [5.12, 5.82, 47.88], [3.61, 5.3, 47.39], [0.49, 6.58, 46.41], [0.36, 3.74, 46.48], [5.43, 7.66, 46.19], [3.52, 3.62, 46.9], [3.27, 6.33, 46.05], [0.21, 5.15, 45.55], [5.86, 5.28, 44.85], [1.87, 2.48, 44.61], [1.36, 5.07, 44.27], [4.28, 2.6, 43.96], [3.79, 5.24, 43.64], [7.02, 7.89, 43.39], [5.48, 7.93, 42.72], [2.41, 3.93, 41.98], [2.36, 6.58, 42.02], [0.24, 5.23, 41.86], [5.27, 6.55, 41.75], [5.3, 3.89, 41.72], [2.19, 7.94, 41.02], [0.65, 7.9, 40.34], [3.89, 5.23, 40.08], [3.36, 7.95, 39.76], [6.32, 5.21, 39.46], [5.8, 7.94, 39.14], [1.84, 5.3, 38.9], [0.31, 5.23, 38.21], [4.43, 6.62, 37.47], [4.38, 3.89, 37.51], [2.26, 7.92, 37.35], [0.1, 3.85, 37.24], [0.12, 6.59, 37.2], [4.21, 5.24, 36.5], [2.67, 5.2, 35.82], [5.91, 2.54, 35.57], [5.38, 5.25, 35.24], [1.15, 2.51, 34.95], [0.62, 5.25, 34.63], [3.86, 7.99, 34.39], [2.32, 7.93, 33.7], [6.45, 3.93, 32.96], [6.4, 6.58, 33.0], [4.28, 5.23, 32.84], [2.12, 6.55, 32.73], [2.14, 3.89, 32.69], [6.23, 7.94, 31.99], [4.63, 8.06, 31.5], [0.7, 5.17, 31.13], [0.18, 7.97, 30.66], [2.94, 5.49, 30.23], [2.62, 8.04, 30.27], [5.68, 5.61, 30.45], [4.42, 5.22, 29.41], [0.8, 6.1, 27.47], [1.24, 3.6, 27.99], [6.41, 2.01, 28.28], [4.49, 3.59, 28.99], [4.5, 6.17, 28.01], [0.5, 4.57, 26.77], [6.1, 4.03, 26.69], [3.64, 3.5, 26.73], [1.62, 3.79, 25.46], [2.45, 0.18, 48.6], [1.75, 2.49, 48.07], [5.12, 0.42, 47.88], [3.61, 10.69, 47.39], [0.49, 1.19, 46.41], [0.36, 9.13, 46.48], [5.43, 2.27, 46.19], [3.52, 9.01, 46.9], [3.27, 0.94, 46.05], [0.21, 10.55, 45.55], [5.86, 10.68, 44.85], [1.87, 7.88, 44.61], [1.36, 10.46, 44.27], [4.28, 8.0, 43.96], [3.79, 10.64, 43.64], [7.02, 2.5, 43.39], [5.48, 2.54, 42.72], [2.41, 9.32, 41.98], [2.36, 1.19, 42.02], [0.24, 10.62, 41.86], [5.27, 1.15, 41.75], [5.3, 9.29, 41.72], [2.19, 2.54, 41.02], [0.65, 2.5, 40.34], [3.89, 10.63, 40.08], [3.36, 2.56, 39.76], [6.32, 10.6, 39.46], [5.8, 2.55, 39.14], [1.84, 10.69, 38.9], [0.31, 10.63, 38.21], [4.43, 1.23, 37.47], [4.38, 9.28, 37.51], [2.26, 2.53, 37.35], [0.1, 9.24, 37.24], [0.12, 1.2, 37.2], [4.21, 10.63, 36.5], [2.67, 10.6, 35.82], [5.91, 7.93, 35.57], [5.38, 10.65, 35.24], [1.15, 7.91, 34.95], [0.62, 10.64, 34.63], [3.86, 2.6, 34.39], [2.32, 2.54, 33.7], [6.45, 9.32, 32.96], [6.4, 1.19, 33.0], [4.28, 10.62, 32.84], [2.12, 1.15, 32.73], [2.14, 9.29, 32.69], [6.23, 2.54, 31.99], [4.62, 2.52, 31.51], [0.67, 10.65, 31.11], [0.18, 2.53, 30.67], [3.12, 10.58, 30.38], [2.64, 2.34, 29.99], [5.81, 10.71, 29.91], [4.32, 10.51, 29.13], [1.3, 0.78, 28.41], [1.45, 8.9, 28.0], [6.41, 7.89, 28.26], [4.18, 8.93, 28.44], [4.09, 1.07, 28.15], [1.02, 10.38, 27.24], [6.55, 10.33, 27.14], [2.91, 7.4, 26.75], [1.82, 10.72, 25.65]], "relaxed_positions_A": [[1.78, 0.01, 7.4], [1.78, 1.8, 8.35], [7.18, 1.81, 9.28], [1.78, 0.01, 10.02], [7.17, 0.0, 10.99], [7.19, 1.8, 11.99], [1.8, 0.0, 12.6], [1.8, 1.8, 13.61], [0.0, 1.8, 14.65], [1.8, 0.0, 15.17], [0.0, 0.0, 16.21], [0.0, 1.8, 17.25], [1.8, 0.0, 17.77], [1.8, 1.8, 18.81], [7.19, 1.81, 19.86], [1.79, 0.02, 20.37], [0.02, 0.01, 21.43], [7.18, 1.78, 22.47], [1.95, 0.18, 23.01], [1.63, 1.78, 24.33], [7.0, 1.73, 25.16], [1.78, 3.6, 7.4], [1.78, 5.4, 8.35], [7.18, 5.4, 9.28], [1.78, 3.6, 10.02], [7.17, 3.6, 10.99], [7.19, 5.4, 11.99], [1.8, 3.6, 12.6], [1.8, 5.39, 13.61], [0.0, 5.39, 14.65], [1.8, 3.6, 15.17], [0.0, 3.6, 16.21], [0.0, 5.39, 17.25], [1.8, 3.6, 17.77], [1.8, 5.39, 18.81], [0.0, 5.48, 19.82], [1.79, 3.6, 20.34], [0.03, 3.55, 21.43], [0.28, 5.4, 22.37], [1.94, 3.4, 22.93], [1.89, 5.24, 23.9], [0.07, 5.66, 24.96], [1.78, 7.2, 7.4], [1.78, 9.0, 8.35], [7.18, 9.0, 9.28], [1.78, 7.2, 10.02], [7.17, 7.19, 10.99], [7.19, 8.99, 11.99], [1.8, 7.19, 12.6], [1.8, 8.99, 13.61], [0.0, 8.99, 14.65], [1.8, 7.19, 15.17], [0.0, 7.19, 16.21], [0.0, 8.99, 17.25], [1.8, 7.19, 17.77], [1.8, 8.99, 18.81], [0.01, 8.94, 19.84], [1.84, 7.21, 20.46], [7.18, 7.2, 21.38], [0.23, 8.99, 22.43], [2.08, 7.21, 23.3], [1.99, 9.16, 24.02], [0.21, 8.66, 25.03], [5.38, 0.01, 7.4], [5.38, 1.8, 8.35], [3.58, 1.81, 9.28], [5.38, 0.01, 10.02], [3.58, 0.0, 10.99], [3.59, 1.8, 11.99], [5.39, 0.0, 12.6], [5.39, 1.8, 13.61], [3.6, 1.8, 14.65], [5.39, 0.0, 15.17], [3.6, 0.0, 16.21], [3.6, 1.8, 17.25], [5.39, 0.0, 17.77], [5.39, 1.8, 18.81], [3.59, 1.81, 19.8], [5.43, 10.77, 20.41], [3.59, 0.02, 21.38], [4.04, 1.8, 22.25], [5.57, 10.68, 23.16], [5.4, 1.78, 23.94], [3.67, 1.94, 24.94], [5.38, 3.6, 7.4], [5.38, 5.4, 8.35], [3.58, 5.4, 9.28], [5.38, 3.6, 10.02], [3.58, 3.6, 10.99], [3.59, 5.4, 11.99], [5.39, 3.6, 12.6], [5.39, 5.39, 13.61], [3.6, 5.39, 14.65], [5.39, 3.6, 15.17], [3.6, 3.6, 16.21], [3.6, 5.39, 17.25], [5.39, 3.6, 17.77], [5.39, 5.39, 18.81], [3.59, 5.37, 19.84], [5.44, 3.64, 20.42], [3.57, 3.57, 21.37], [3.66, 5.34, 22.45], [5.63, 3.68, 23.19], [5.48, 5.43, 24.08], [3.73, 5.49, 25.11], [5.38, 7.2, 7.4], [5.38, 9.0, 8.35], [3.58, 9.0, 9.28], [5.38, 7.2, 10.02], [3.58, 7.19, 10.99], [3.59, 8.99, 11.99], [5.39, 7.19, 12.6], [5.39, 8.99, 13.61], [3.6, 8.99, 14.65], [5.39, 7.19, 15.17], [3.6, 7.19, 16.21], [3.6, 8.99, 17.25], [5.39, 7.19, 17.77], [5.39, 8.99, 18.81], [3.6, 9.03, 19.82], [5.37, 7.21, 20.42], [3.58, 7.2, 21.51], [3.6, 9.05, 22.41], [5.52, 7.18, 23.03], [5.68, 8.92, 24.09], [3.88, 8.78, 25.02], [2.45, 5.57, 48.6], [1.76, 7.88, 48.07], [5.13, 5.81, 47.88], [3.62, 5.29, 47.39], [0.5, 6.58, 46.41], [0.36, 3.74, 46.48], [5.44, 7.66, 46.19], [3.52, 3.62, 46.9], [3.27, 6.33, 46.05], [0.22, 5.15, 45.55], [5.87, 5.28, 44.85], [1.88, 2.48, 44.61], [1.37, 5.06, 44.27], [4.29, 2.6, 43.96], [3.8, 5.24, 43.64], [7.02, 7.89, 43.39], [5.48, 7.93, 42.72], [2.42, 3.93, 41.98], [2.37, 6.58, 42.02], [0.25, 5.22, 41.86], [5.28, 6.54, 41.75], [5.3, 3.89, 41.71], [2.2, 7.94, 41.01], [0.66, 7.9, 40.33], [3.9, 5.23, 40.08], [3.37, 7.95, 39.75], [6.33, 5.21, 39.46], [5.8, 7.94, 39.14], [1.85, 5.29, 38.9], [0.31, 5.23, 38.21], [4.44, 6.62, 37.47], [4.39, 3.88, 37.51], [2.27, 7.92, 37.35], [0.11, 3.85, 37.24], [0.13, 6.59, 37.2], [4.22, 5.24, 36.5], [2.68, 5.2, 35.82], [5.91, 2.53, 35.57], [5.39, 5.25, 35.24], [1.16, 2.51, 34.95], [0.63, 5.24, 34.63], [3.87, 7.99, 34.39], [2.33, 7.93, 33.69], [6.45, 3.93, 32.96], [6.41, 6.58, 33.0], [4.29, 5.22, 32.84], [2.13, 6.54, 32.73], [2.15, 3.89, 32.69], [6.24, 7.94, 31.99], [4.64, 8.06, 31.5], [0.7, 5.17, 31.13], [0.19, 7.97, 30.66], [2.94, 5.51, 30.22], [2.63, 8.04, 30.28], [5.68, 5.62, 30.46], [4.43, 5.23, 29.41], [0.8, 6.11, 27.45], [1.25, 3.6, 28.0], [6.41, 2.01, 28.3], [4.49, 3.59, 28.99], [4.52, 6.17, 28.0], [0.5, 4.56, 26.77], [6.09, 4.01, 26.7], [3.63, 3.5, 26.73], [1.61, 3.79, 25.47], [2.45, 0.17, 48.6], [1.76, 2.49, 48.07], [5.13, 0.42, 47.88], [3.62, 10.69, 47.39], [0.5, 1.19, 46.41], [0.36, 9.13, 46.48], [5.44, 2.26, 46.19], [3.52, 9.01, 46.9], [3.27, 0.94, 46.05], [0.22, 10.55, 45.55], [5.87, 10.67, 44.85], [1.88, 7.88, 44.61], [1.37, 10.46, 44.27], [4.29, 8.0, 43.96], [3.8, 10.63, 43.64], [7.02, 2.5, 43.39], [5.48, 2.54, 42.72], [2.42, 9.32, 41.98], [2.37, 1.19, 42.02], [0.25, 10.62, 41.86], [5.28, 1.15, 41.75], [5.3, 9.28, 41.71], [2.2, 2.54, 41.01], [0.66, 2.5, 40.33], [3.9, 10.62, 40.08], [3.37, 2.56, 39.75], [6.33, 10.6, 39.46], [5.8, 2.55, 39.14], [1.85, 10.69, 38.9], [0.31, 10.63, 38.21], [4.44, 1.23, 37.47], [4.39, 9.28, 37.51], [2.27, 2.53, 37.35], [0.11, 9.24, 37.24], [0.13, 1.19, 37.2], [4.22, 10.63, 36.5], [2.68, 10.59, 35.82], [5.91, 7.93, 35.57], [5.39, 10.65, 35.24], [1.16, 7.91, 34.95], [0.63, 10.64, 34.63], [3.87, 2.6, 34.39], [2.33, 2.54, 33.69], [6.45, 9.32, 32.96], [6.41, 1.19, 33.0], [4.29, 10.62, 32.84], [2.13, 1.15, 32.73], [2.15, 9.28, 32.69], [6.24, 2.54, 31.99], [4.63, 2.53, 31.5], [0.67, 10.65, 31.11], [0.19, 2.54, 30.67], [3.12, 10.58, 30.38], [2.65, 2.34, 29.99], [5.8, 10.72, 29.92], [4.31, 10.51, 29.13], [1.3, 0.78, 28.42], [1.45, 8.9, 28.01], [6.42, 7.9, 28.25], [4.19, 8.93, 28.44], [4.09, 1.07, 28.14], [1.02, 10.39, 27.24], [6.55, 10.34, 27.15], [2.92, 7.4, 26.75], [1.82, 10.71, 25.65]], "largest_force_eV_per_A": 0.041}, "notes_on_the_results": {"warnings": ["In the slab of Sr₃V₂O₈, the elements' potentials have shifted from the bulk's by amounts that differ by 0.30 eV, and their mean places its edges.", "The joined cell has rearranged, moving an atom of O in Sr₃V₂O₈ by 1.8 Å, and another search could end elsewhere.", "Alone, the slab of Sr₃V₂O₈ has rearranged, moving an atom of O by 1.3 Å. Its bare levels are that slab's, and the work is measured against it."]}, "run_times": ["structure search with the learned potential PET-MAD and D3 (256 atoms): 857 s on 16 vCPUs (AMD EPYC).", "r²SCAN+rVV10 potentials and edges of a bulk crystal in our DFT code, 2 runs (6 to 13 atoms): 4 to 11 s each on 16 vCPUs (AMD EPYC).", "HSE06 band edges of a bulk crystal in our DFT code, 2 runs (6 to 13 atoms): 6 to 22 s each on 16 vCPUs (AMD EPYC).", "r²SCAN+rVV10 relaxation of a slab in our DFT code, 3 runs (126 to 256 atoms): 83 to 503 s each on 16 vCPUs (Intel Xeon).", "r²SCAN+rVV10 single point of a slab in our DFT code, 3 runs (126 to 256 atoms): 123 to 628 s each on 16 vCPUs (Intel Xeon)."]}